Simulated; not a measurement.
{"formula": "V2MnGe", "space_group": "Ama2", "property": "orbital make-up of the electronic states", "method": {"name": "r²SCAN, with Löwdin's projections of the states", "program": "our DFT code", "known_error": "In our tests on 61 crystals, our DFT code and VASP agreed within 0.05 eV on a centre and 1 point on a share nine times in ten, but another choice of orbitals often changes a share by 10 to 60% of itself, and typically moves a centre by 0.1 eV, or by 0.3 for an early metal's d and 0.7 for a metal's p."}, "notes": ["Our DFT code projects the states on free atoms' orbitals, made orthogonal by Löwdin's method, and our own script averages over energy, so counts and shares are approximate.", "A shell's centre is the mean energy of the middle 80% of its filled states, over all its element's atoms, and its marks are the means around their 10% and 90% points. Its count includes its share of the bonds, so a formally empty shell has one too.", "Energies are from the Fermi level, and states are counted down to −12 eV, or −17 for V 3d, Ge 4s and Ge 4p. A shell may have gaps between its marks, so its centre is a mean and needn't be a level. Weight in a distant band can pull a mark far out, and the centre too.", "Densities of states are of both spins, and are converged to about 5%, except beside narrow peaks and in dips. Those at the Fermi level are averaged over about 0.1 eV, so beside a steep edge they take in its tail.", "The rest of the states lies in shells that aren't named, such as most elements' outer s, or in no orbital, as between the atoms. Most metals' empty p shells aren't projected on, so their neighbours' counts and shares take in part of that weight.", "The remaining notes are on the crystal's structure and ground state.", "r²SCAN can give a metal moments that are too large, or that the real one lacks, and can choose the wrong order."], "structure": {"cell": {"a": 4.693, "b": 6.672, "c": 6.641}, "sites": [["V", "4a", 0, 0, 0], ["V", "4b", 0.25, 0.122, 0.3741], ["Mn", "4b", 0.25, 0.3748, 0.1224], ["Ge", "4b", 0.25, 0.2477, 0.749]], "relaxed_in": "r²SCAN", "starting_structure": "a guess, made by putting other elements into another crystal's structure, and relaxing or resizing it with learned potentials"}, "values": {"filled_shells": {"V 3d": {"electrons_per_atom": 4.0, "centre_eV": -1.87, "lower_mark_eV": -4.3, "upper_mark_eV": -0.5}, "Mn 3d": {"electrons_per_atom": 5.9, "centre_eV": -2.43, "lower_mark_eV": -4.2, "upper_mark_eV": -0.7}, "Ge 4s": {"electrons_per_atom": 1.4, "centre_eV": -9.97, "lower_mark_eV": -10.8, "upper_mark_eV": -7.0}, "Ge 4p": {"electrons_per_atom": 3.3, "centre_eV": -4.02, "lower_mark_eV": -5.8, "upper_mark_eV": -1.6}}, "states_at_the_fermi_level_per_eV_per_atom": 0.41, "mean_states_per_eV_per_atom_in_ranges_from_the_fermi_level": {"−1.5 to 0 eV": 0.9, "−0.3 to 0 eV": 0.56, "0 to 0.3 eV": 0.5, "0 to 1.5 eV": 0.79}, "shares_at_the_fermi_level_percent": {"V 3d": 64, "Mn 3d": 25, "Ge 4p": 3, "the rest": 7}, "states_at_the_fermi_level_per_eV_per_atom_of_its_element": {"V 3d": 0.53, "Mn 3d": 0.42, "Ge 4s": 0.007, "Ge 4p": 0.055}}, "ground_state": {"method": "r²SCAN", "program": "our DFT code", "energy_above_hull_meV_per_atom": 14, "magnetic_order": "ferrimagnetic"}, "notes_on_the_results": {"notes": ["Within 1.5 eV of the Fermi level the density of states, per eV and atom and averaged over about 0.1 eV, is highest (1.39) at −0.75 eV. It stays above half of that from −1.28 to −0.23 eV. Within 1.5 eV of the Fermi level it is lowest (0.41) at the Fermi level."]}, "run_times": {"this_property": ["Our DFT code, r²SCAN single point with density of states (8 atoms, 8×8×8 k-mesh, 14×14×14 k-mesh for the density of states, spin-polarised): 97 s on 16 vCPUs (AMD EPYC)."]}}